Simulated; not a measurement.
{"formula": "Ta4Nb4Pt", "space_group": "I4/mmm", "property": "plasma frequency and Fermi velocity", "method": {"name": "r²SCAN", "program": "The DFT code and BoltzTraP2 26.3.1", "known_error": "In our tests on 28 metals, its plasma frequencies missed the measured ones by 13% in the median and were mostly too high, most of all in the magnets Fe and FeSn, at 1.7 and 2.6 times the measured."}, "notes": ["BoltzTraP2 interpolated the bands from 835 irreducible k-points. The sums over the Fermi surface are at 300 K, without spin–orbit coupling. The plasma frequency is Drude's, unscreened. All electrons are taken to have one mean free path λ, which isn't calculated. Correlations that make electrons heavier are left out."], "values": {"plasma_frequency_eV": 4.96, "rms_fermi_velocity_1e5_m_per_s": 4.63, "resistivity_times_mean_free_path_1e-16_ohm_m2": 10.4, "lowest_plasma_frequency_eV": 4.49, "highest_plasma_frequency_eV": 5.8, "resistivity_times_mean_free_path_along_best_axis_1e-16_ohm_m2": 7.72, "resistivity_times_mean_free_path_along_worst_axis_1e-16_ohm_m2": 12.7}, "structure": {"cell": {"a": 9.709, "c": 3.36}, "sites": [["Ta", "8h", 0.3342, 0.3342, 0], ["Nb", "8i", 0.3313, 0, 0], ["Pt", "2a", 0, 0, 0]], "relaxed_in": "r²SCAN", "starting_structure": "a guess, made by putting other elements into another crystal's structure, and relaxing or resizing it with learned potentials"}, "ground_state": {"method": "r²SCAN", "program": "dft", "energy_above_hull_meV_per_atom": 0, "magnetic_order": "none"}, "notes_on_the_results": {"notes": ["The plasma frequency is 4.49 eV in the ab plane and 5.80 along c, with a root mean square of 4.96. On their own k-mesh, these sums have 0.78 states per eV and atom at the Fermi level.", "The resistivity times λ is 12.7 × 10⁻¹⁶ Ω m² in the ab plane and 7.72 along c, with a harmonic mean of 10.4."]}, "run_times": {"this_property": ["r²SCAN single point with band energies (9 atoms, 375 k-points, bands at 78 k-points): 19 s on 4 vCPUs (AMD EPYC).", "r²SCAN single point with band energies, 6 runs (9 atoms, 375 k-points): from 9 s (bands at 134 k-points) to 19 s (bands at 320 k-points) on 16 vCPUs (AMD EPYC), summing to 83 s.", "BoltzTraP2, band interpolation and Boltzmann transport, 4 runs (9 atoms, 10 bands): from 6 s (78 irreducible k-points) to 11 s (835 irreducible k-points) on 4 vCPUs (AMD EPYC), summing to 30 s.", "Together these used 25 vCPU-minutes."]}}